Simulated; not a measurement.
{"formula": "SrBi4Si3O13", "space_group": "P6_3", "property": "Bader charges", "method": {"name": "r²SCAN, with Bader's analysis of the density", "program": "our DFT code", "known_error": "In our tests on over 100 crystals, our DFT code's and VASP's mean charges of an element differed by 0.01 e in the median, and by about 0.3 e at most, in perchlorates, where our DFT code's match a calculation with all the electrons."}, "notes": ["Sites are numbered by element in the order of the structure's list, and are given only where an element's atoms differ by 0.05 e or more.", "A Bader charge is not an oxidation state: in a salt it's usually smaller, and in an alloy it also counts how the atoms share the space.", "Our own script averages the atoms' charges, and gives any maximum of the density on a bond between two like atoms of a non-metal or metalloid to those atoms.", "The values leave out spin–orbit coupling.", "The remaining notes are on the crystal's structure and ground state.", "With spin–orbit coupling a gap in r²SCAN is usually too narrow, so it needn't be nearer the real one than the gap without."], "caution": "The crystal's structure or ground state is in some doubt; see the notes after the results.", "structure": {"cell": {"a": 9.671, "c": 7.227}, "sites": [["Sr", "2b", "1/3", "2/3", -0.0046], ["Bi", "2b", "1/3", "2/3", 0.4825], ["Bi", "6c", 0.0137, 0.2385, 0.7901], ["Si", "6c", 0.0231, 0.6214, 0.752], ["O", "2a", 0, 0, 0.3497], ["O", "6c", 0.0697, 0.7395, 0.5704], ["O", "6c", 0.0984, 0.7513, 0.9223], ["O", "6c", 0.1179, 0.5228, 0.7431], ["O", "6c", 0.1678, 0.4939, 0.2703]], "relaxed_in": "r²SCAN", "starting_structure": "a guess, made by putting other elements into another crystal's structure, and relaxing or resizing it with learned potentials"}, "values": {"mean_charges_e": {"Sr": 1.66, "Bi": 2.03, "Si": 3.3, "O": -1.51}, "charges_of_unlike_sites_e": {"O1": -1.27, "O2": -1.52, "O3": -1.51, "O4": -1.56, "O5": -1.55}, "mean_basin_volumes_Å3": {"Sr": 16.1, "Bi": 18.3, "Si": 2.8, "O": 15.0}}, "ground_state": {"method": "r²SCAN", "program": "our DFT code", "energy_above_hull_meV_per_atom": 7, "magnetic_order": "none"}, "notes_on_the_results": {"notes": ["The remaining notes are on the crystal's structure and ground state.", "The ground state's band edges weren't searched for again with spin–orbit coupling, so its gap with that may be too wide.", "Without spin–orbit coupling, a wide gap in r²SCAN of an oxide of Bi is typically within about 10% of the measured edge of absorption."]}, "run_times": {"this_property": ["Our DFT code, r²SCAN single point with Bader charges (42 atoms, 80 k-points): 25 s on 16 vCPUs (AMD EPYC)."]}}